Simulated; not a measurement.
{"formula": "Na3AlB4O9", "space_group": "P2_1/m", "property": "effective masses", "method": {"name": "r²SCAN without spin–orbit coupling or phonons, as the bare bands' conductivity masses, averaged over each edge's carriers at 300 K", "program": "The DFT code and BoltzTraP2 26.3.1", "known_error": "We have no test on bands as narrow as its holes', whose masses depend strongly on the functional, and whose real carriers often hop as small polarons, while in our tests the electrons' masses of 12 semiconductors were 8% off HSE06's."}, "notes": ["A carrier's mass is the harmonic mean over directions.", "The distance to the next band is the least at one k-point, among the states within 0.1 eV of the edge.", "Values are capped at 50 mₑ. A heavier mass is only rough, and the interpolation's noise can make it far too light.", "The remaining notes are on the crystal's structure and ground state.", "The gap in r²SCAN is typically 20 to 30% too narrow, by our tests."], "structure": {"cell": {"a": 6.155, "b": 8.658, "c": 6.793, "beta": 99.34}, "sites": [["Na", "2e", 0.0726, 0.25, 0.007], ["Na", "4f", 0.2527, 0.5338, 0.3182], ["Al", "2e", 0.2857, 0.25, 0.6397], ["B", "2e", 0.4863, 0.25, 0.291], ["B", "2e", 0.6155, 0.25, 0.9766], ["B", "4f", 0.2532, 0.5431, 0.7775], ["O", "2e", 0.289, 0.25, 0.3824], ["O", "2e", 0.4294, 0.25, 0.0772], ["O", "2e", 0.5588, 0.25, 0.7643], ["O", "4f", 0.1393, 0.0909, 0.7202], ["O", "4f", 0.2384, 0.6097, 0.9583], ["O", "4f", 0.378, 0.6079, 0.6481]], "relaxed_in": "r²SCAN", "starting_structure": "a guess, made by putting other elements into another crystal's structure, and relaxing or resizing it with learned potentials"}, "values": {"electron_mass_mₑ": 0.58, "electron_masses_by_direction_mₑ": {"at 18° from c": 0.65, "across that direction": 0.55}, "electron_density_of_states_mass_mₑ": 0.57, "effective_density_of_conduction_states_at_300_K_per_cm3": 1.1e+19, "conduction_bottom_at": "Γ", "distance_to_the_next_conduction_band_eV": 1.23, "hole_mass_mₑ": 6.2, "hole_masses_by_direction_mₑ": {"along b": 2.2, "along a": 28, "normal to the ab plane": "over 50"}, "hole_density_of_states_mass_mₑ": 9.9, "effective_density_of_valence_states_at_300_K_per_cm3": 7.8e+20, "valence_top_at": "Γ", "distance_to_the_next_valence_band_eV": 0.06}, "ground_state": {"method": "r²SCAN", "program": "dft", "energy_above_hull_meV_per_atom": 0, "magnetic_order": "none"}, "notes_on_the_results": {"notes": ["Holes, whose edge lies at Γ: 2.25 mₑ along b, 27.9 along a and 140 normal to the ab plane, with a harmonic mean of 6.16. Their density-of-states mass, with all bands and valleys, is 9.92 mₑ. At the edge's own wavevector, the next band lies 0.16 eV lower. Among the states within 0.1 eV of the edge, that vertical distance falls to about 0.06 eV."]}, "run_times": {"this_property": ["r²SCAN single point with band energies, 5 runs (34 atoms, 36 k-points): from 6 s (bands at 52 k-points) to 16 s (bands at 320 k-points) on 16 vCPUs (AMD EPYC), summing to 59 s.", "BoltzTraP2, band interpolation and Boltzmann transport (34 atoms, 5 bands, 470 irreducible k-points): 4 s on 4 vCPUs (AMD EPYC).", "Together these used 16 vCPU-minutes."]}}